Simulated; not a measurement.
{"series": "Adsorption of compounds of Zr on a free monolayer of WSe₂", "what_changes": "the ligands", "about": "These values are gathered from the members' own records, and the series may have further members that aren't given here. A pair of members is compared in the methods that have both. The methods disagree on it if two put it in opposite orders, each by more than any stated margin, and it's otherwise too close to tell if one is within that margin. Signs are counted likewise. A percentage is null where the mean size is within the margin. Agreement between methods doesn't show that they're right.", "quantities": [{"quantity": "adsorption energy, in eV", "methods_and_checks": ["Plane-wave PAW DFT, with one adsorbate in a periodic slab's cell. A learned potential proposed the poses, r²SCAN+rVV10 relaxed the best, and the other functionals took its lowest structure, which they relaxed again on metals and left as it was elsewhere, so another form may be lower in them. Each value is for the lowest structure found in which the adsorbate stays whole, counted from the clean slab and the free adsorbate, and is negative for binding. A member that reacted in every start, or in effect in its lowest structure, is missing. Reactions weren't searched for and no barrier was calculated, so a member with no remark on a lower product may be only metastable too. Members can also differ in their cell, as each one's coverage shows, and unlike surfaces in their slab's thickness and in how fully they're ended."], "members": [{"member": "ZrCl4", "note": "0.7 per nm²; no bond to the surface; its class is unchecked against measurements", "r²SCAN+rVV10": -0.46, "rev-vdW-DF2": -0.41, "RPBE-D3": -0.54, "HSE06-D3": -0.85, "ωB97M-V": -0.57}, {"member": "Zr(NMe2)4", "note": "0.7 per nm²; no bond to the surface; its class is unchecked against measurements", "r²SCAN+rVV10": -0.77, "rev-vdW-DF2": -0.66, "RPBE-D3": -0.91, "HSE06-D3": -1.23, "ωB97M-V": -0.93}, {"member": "ZrCp(NMe2)3", "note": "0.7 per nm²; no bond to the surface; its class is unchecked against measurements", "r²SCAN+rVV10": -0.76, "rev-vdW-DF2": -0.68, "RPBE-D3": -0.9, "HSE06-D3": -1.17, "ωB97M-V": -0.93}, {"member": "Zr(NEtMe)4", "note": "0.7 per nm²; no bond to the surface; its class is unchecked against measurements. ", "r²SCAN+rVV10": -0.87, "rev-vdW-DF2": -0.81, "RPBE-D3": -1.06, "HSE06-D3": -1.38, "ωB97M-V": -1.05}], "agreement": {"margin": 0.05, "all methods": {"on_each_member's_sign": {"agree": 4, "disagree": 0}, "on_each_pair's_order": {"agree": 5, "disagree": 0, "too_close_to_tell": 1}}, "rev-vdW-DF2 against r²SCAN+rVV10": {"on_each_member's_sign": {"agree": 4, "disagree": 0}, "on_each_pair's_order": {"agree": 5, "disagree": 0, "too_close_to_tell": 1}, "mean_difference": 0.075, "mean_absolute_difference_as_percent_of_the_mean_size": 10.5, "mean_absolute_difference_in_changes_between_members_as_percent_of_their_mean_size": 16.1}, "RPBE-D3 against r²SCAN+rVV10": {"on_each_member's_sign": {"agree": 4, "disagree": 0}, "on_each_pair's_order": {"agree": 5, "disagree": 0, "too_close_to_tell": 1}, "mean_difference": -0.138, "mean_absolute_difference_as_percent_of_the_mean_size": 19.2, "mean_absolute_difference_in_changes_between_members_as_percent_of_their_mean_size": 26.6}, "HSE06-D3 against r²SCAN+rVV10": {"on_each_member's_sign": {"agree": 4, "disagree": 0}, "on_each_pair's_order": {"agree": 5, "disagree": 0, "too_close_to_tell": 1}, "mean_difference": -0.442, "mean_absolute_difference_as_percent_of_the_mean_size": 61.9, "mean_absolute_difference_in_changes_between_members_as_percent_of_their_mean_size": 33.1}, "ωB97M-V against r²SCAN+rVV10": {"on_each_member's_sign": {"agree": 4, "disagree": 0}, "on_each_pair's_order": {"agree": 5, "disagree": 0, "too_close_to_tell": 1}, "mean_difference": -0.155, "mean_absolute_difference_as_percent_of_the_mean_size": 21.7, "mean_absolute_difference_in_changes_between_members_as_percent_of_their_mean_size": 17.7}}}]}